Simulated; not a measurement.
{"series": "Adsorption of the methylchlorosilanes on fluorinated α-Al₂O₃(0001), with 15.3 bridging F per nm²", "what_changes": "the number of Cl", "about": "These values are gathered from the members' own records, and the series may have further members that aren't given here. A pair of members is compared in the methods that have both. The methods disagree on it if two put it in opposite orders, each by more than any stated margin, and it's otherwise too close to tell if one is within that margin. Signs are counted likewise. A percentage is null where the mean size is within the margin. Agreement between methods doesn't show that they're right.", "quantities": [{"quantity": "adsorption energy, in eV", "methods_and_checks": ["Plane-wave PAW DFT, with one adsorbate in a periodic slab's cell. A learned potential proposed the poses, r²SCAN+rVV10 relaxed the best, and the other functionals took its lowest structure, which they relaxed again on metals and left as it was elsewhere, so another form may be lower in them. Each value is for the lowest structure found in which the adsorbate stays whole, counted from the clean slab and the free adsorbate, and is negative for binding. A member that reacted in every start, or in effect in its lowest structure, is missing. Reactions weren't searched for and no barrier was calculated, so a member with no remark on a lower product may be only metastable too. Members can also differ in their cell, as each one's coverage shows, and unlike surfaces in their slab's thickness and in how fully they're ended."], "members": [{"member": "SiMe4", "note": "0.7 per nm²; no bond to the surface; its class is unchecked against measurements", "r²SCAN+rVV10": -0.28, "rev-vdW-DF2": -0.25, "RPBE-D3": -0.33, "HSE06-D3": -0.39, "ωB97M-V": -0.31}, {"member": "SiMe3Cl", "note": "0.7 per nm²; no bond to the surface; its class is unchecked against measurements", "r²SCAN+rVV10": -0.32, "rev-vdW-DF2": -0.29, "RPBE-D3": -0.34, "HSE06-D3": -0.43, "ωB97M-V": -0.36}, {"member": "SiMe2Cl2", "note": "0.7 per nm²; no bond to the surface; its class is unchecked against measurements", "r²SCAN+rVV10": -0.33, "rev-vdW-DF2": -0.29, "RPBE-D3": -0.34, "HSE06-D3": -0.44, "ωB97M-V": -0.36}, {"member": "SiMeCl3", "note": "0.7 per nm²; no bond to the surface; its class is unchecked against measurements", "r²SCAN+rVV10": -0.33, "rev-vdW-DF2": -0.29, "RPBE-D3": -0.34, "HSE06-D3": -0.45, "ωB97M-V": -0.36}, {"member": "SiCl4", "note": "0.7 per nm²; no bond to the surface; its class is unchecked against measurements", "r²SCAN+rVV10": -0.33, "rev-vdW-DF2": -0.28, "RPBE-D3": -0.34, "HSE06-D3": -0.45, "ωB97M-V": -0.36}], "agreement": {"margin": 0.05, "all methods": {"on_each_member's_sign": {"agree": 5, "disagree": 0}, "on_each_pair's_order": {"agree": 0, "disagree": 0, "too_close_to_tell": 10}}, "rev-vdW-DF2 against r²SCAN+rVV10": {"on_each_member's_sign": {"agree": 5, "disagree": 0}, "on_each_pair's_order": {"agree": 0, "disagree": 0, "too_close_to_tell": 10}, "mean_difference": 0.038, "mean_absolute_difference_as_percent_of_the_mean_size": 11.9, "mean_absolute_difference_in_changes_between_members_as_percent_of_their_mean_size": null}, "RPBE-D3 against r²SCAN+rVV10": {"on_each_member's_sign": {"agree": 5, "disagree": 0}, "on_each_pair's_order": {"agree": 0, "disagree": 0, "too_close_to_tell": 10}, "mean_difference": -0.02, "mean_absolute_difference_as_percent_of_the_mean_size": 6.3, "mean_absolute_difference_in_changes_between_members_as_percent_of_their_mean_size": null}, "HSE06-D3 against r²SCAN+rVV10": {"on_each_member's_sign": {"agree": 5, "disagree": 0}, "on_each_pair's_order": {"agree": 0, "disagree": 0, "too_close_to_tell": 10}, "mean_difference": -0.114, "mean_absolute_difference_as_percent_of_the_mean_size": 35.8, "mean_absolute_difference_in_changes_between_members_as_percent_of_their_mean_size": null}, "ωB97M-V against r²SCAN+rVV10": {"on_each_member's_sign": {"agree": 5, "disagree": 0}, "on_each_pair's_order": {"agree": 0, "disagree": 0, "too_close_to_tell": 10}, "mean_difference": -0.032, "mean_absolute_difference_as_percent_of_the_mean_size": 10.1, "mean_absolute_difference_in_changes_between_members_as_percent_of_their_mean_size": null}}}]}